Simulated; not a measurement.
{"series": "Adsorption of tBuNH2 on bare oxides", "what_changes": "the oxide", "about": "These values are gathered from the members' own records, and the series may have further members that aren't given here. A pair of members is compared in the methods that have both. The methods disagree on it if two put it in opposite orders, each by more than any stated margin, and it's otherwise too close to tell if one is within that margin. Signs are counted likewise. A percentage is null where the mean size is within the margin. Agreement between methods doesn't show that they're right.", "quantities": [{"quantity": "adsorption energy, in eV", "methods_and_checks": ["Plane-wave PAW DFT, with one adsorbate in a periodic slab's cell. A learned potential proposed the poses, r²SCAN+rVV10 relaxed the best, and the other functionals took its lowest structure, which they relaxed again on metals and left as it was elsewhere, so another form may be lower in them. Each value is for the lowest structure found in which the adsorbate stays whole, counted from the clean slab and the free adsorbate, and is negative for binding. A member that reacted in every start, or in effect in its lowest structure, is missing. Reactions weren't searched for and no barrier was calculated, so a member with no remark on a lower product may be only metastable too. Members can also differ in their cell, as each one's coverage shows, and unlike surfaces in their slab's thickness and in how fully they're ended."], "members": [{"member": "bare α-Al₂O₃(0001)", "note": "0.7 per nm²; N bonded to the surface's Al at 1.97 Å", "r²SCAN+rVV10": -2.23, "rev-vdW-DF2": -2.05, "RPBE-D3": -2.06, "HSE06-D3": -2.33, "ωB97M-V": -2.24}, {"member": "bare anatase TiO₂(101)", "note": "0.9 per nm²; N bonded to the surface's Ti at 2.28 Å, hydrogen-bonded", "r²SCAN+rVV10": -1.57, "rev-vdW-DF2": -1.4, "RPBE-D3": -1.47, "HSE06-D3": -1.63, "ωB97M-V": -1.59}, {"member": "bare monoclinic ZrO₂(-111)", "note": "0.8 per nm²; N bonded to the surface's Zr at 2.40 Å, hydrogen-bonded", "r²SCAN+rVV10": -1.64, "rev-vdW-DF2": -1.45, "RPBE-D3": -1.46, "HSE06-D3": -1.74, "ωB97M-V": -1.72}, {"member": "bare monoclinic HfO₂(-111)", "note": "0.8 per nm²; N bonded to the surface's Hf at 2.36 Å, hydrogen-bonded", "r²SCAN+rVV10": -1.76, "rev-vdW-DF2": -1.53, "RPBE-D3": -1.52, "HSE06-D3": -1.81, "ωB97M-V": -1.81}], "agreement": {"margin": 0.05, "all methods": {"on_each_member's_sign": {"agree": 4, "disagree": 0}, "on_each_pair's_order": {"agree": 4, "disagree": 0, "too_close_to_tell": 2}}, "rev-vdW-DF2 against r²SCAN+rVV10": {"on_each_member's_sign": {"agree": 4, "disagree": 0}, "on_each_pair's_order": {"agree": 5, "disagree": 0, "too_close_to_tell": 1}, "mean_difference": 0.193, "mean_absolute_difference_as_percent_of_the_mean_size": 10.7, "mean_absolute_difference_in_changes_between_members_as_percent_of_their_mean_size": 9.0}, "RPBE-D3 against r²SCAN+rVV10": {"on_each_member's_sign": {"agree": 4, "disagree": 0}, "on_each_pair's_order": {"agree": 4, "disagree": 0, "too_close_to_tell": 2}, "mean_difference": 0.172, "mean_absolute_difference_as_percent_of_the_mean_size": 9.6, "mean_absolute_difference_in_changes_between_members_as_percent_of_their_mean_size": 20.5}, "HSE06-D3 against r²SCAN+rVV10": {"on_each_member's_sign": {"agree": 4, "disagree": 0}, "on_each_pair's_order": {"agree": 6, "disagree": 0}, "mean_difference": -0.0775, "mean_absolute_difference_as_percent_of_the_mean_size": 4.3, "mean_absolute_difference_in_changes_between_members_as_percent_of_their_mean_size": 9.0}, "ωB97M-V against r²SCAN+rVV10": {"on_each_member's_sign": {"agree": 4, "disagree": 0}, "on_each_pair's_order": {"agree": 6, "disagree": 0}, "mean_difference": -0.04, "mean_absolute_difference_as_percent_of_the_mean_size": 2.2, "mean_absolute_difference_in_changes_between_members_as_percent_of_their_mean_size": 11.4}}}]}